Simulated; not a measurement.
{"formula": "Hf2NbRh5", "space_group": "Pbam", "property": "orbital make-up of the electronic states", "method": {"name": "r²SCAN, with Löwdin's projections of the states", "program": "our DFT code", "known_error": "In our tests on 61 crystals, our DFT code and VASP agreed within 0.05 eV on a centre and 1 point on a share nine times in ten, but another choice of orbitals often changes a share by 10 to 60% of itself, and typically moves a centre by 0.1 eV, or by 0.3 for an early metal's d and 0.7 for a metal's p."}, "notes": ["Our DFT code projects the states on free atoms' orbitals, made orthogonal by Löwdin's method, and our own script averages over energy, so counts and shares are approximate.", "A shell's centre is the mean energy of the middle 80% of its filled states, over all its element's atoms, and its marks are the means around their 10% and 90% points. Its count includes its share of the bonds, so a formally empty shell has one too.", "Energies are from the Fermi level, and states are counted down to −12 eV, or −17 for Hf 5d and Nb 4d. A shell may have gaps between its marks, so its centre is a mean and needn't be a level. Weight in a distant band can pull a mark far out, and the centre too.", "Densities of states are of both spins, and are converged to about 5%, except beside narrow peaks and in dips. Those at the Fermi level are averaged over about 0.1 eV, so beside a steep edge they take in its tail.", "The rest of the states lies in shells that aren't named, such as most elements' outer s, or in no orbital, as between the atoms. Most metals' empty p shells aren't projected on, so their neighbours' counts and shares take in part of that weight.", "These states are calculated without spin–orbit coupling, which would split Hf 5d."], "structure": {"cell": {"a": 5.545, "b": 10.817, "c": 4.238}, "sites": [["Hf", "4g", 0.1606, 0.354, 0], ["Nb", "2b", 0, 0, 0.5], ["Rh", "2d", 0, 0.5, 0.5], ["Rh", "4g", 0.1813, 0.1037, 0], ["Rh", "4h", 0.093, 0.7613, 0.5]], "relaxed_in": "r²SCAN", "starting_structure": "a guess, made by putting other elements into another crystal's structure, and relaxing or resizing it with learned potentials"}, "values": {"filled_shells": {"Hf 5d": {"electrons_per_atom": 2.8, "centre_eV": -3.29, "lower_mark_eV": -5.2, "upper_mark_eV": -1.0}, "Nb 4d": {"electrons_per_atom": 3.9, "centre_eV": -3.55, "lower_mark_eV": -5.2, "upper_mark_eV": -1.0}, "Rh 4d": {"electrons_per_atom": 8.3, "centre_eV": -3.08, "lower_mark_eV": -4.9, "upper_mark_eV": -1.2}}, "states_at_the_fermi_level_per_eV_per_atom": 0.4, "mean_states_per_eV_per_atom_in_ranges_from_the_fermi_level": {"−1.5 to 0 eV": 0.67, "−0.3 to 0 eV": 0.36, "0 to 0.3 eV": 0.56, "0 to 1.5 eV": 0.72}, "shares_at_the_fermi_level_percent": {"Rh 4d": 48, "Nb 4d": 21, "Hf 5d": 13, "the rest": 17}, "states_at_the_fermi_level_per_eV_per_atom_of_its_element": {"Hf 5d": 0.21, "Nb 4d": 0.68, "Rh 4d": 0.31}}, "ground_state": {"method": "r²SCAN", "program": "our DFT code", "energy_above_hull_meV_per_atom": 0, "magnetic_order": "none"}, "notes_on_the_results": {"notes": ["Within 1.5 eV of the Fermi level the density of states, per eV and atom and averaged over about 0.1 eV, is highest (1.09) at the lower end of that range. Within 1.5 eV of the Fermi level it is lowest (0.34) at −0.10 eV."]}, "run_times": {"this_property": ["Our DFT code, r²SCAN single point with density of states (16 atoms, 252 k-points, 1,152-point k-mesh for the density of states): 2.3 min on 16 vCPUs (Intel Xeon)."]}}